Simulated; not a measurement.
{"formula": "Ta2SiH", "space_group": "I4/mcm", "property": "orbital make-up of the electronic states", "method": {"name": "r²SCAN, with Löwdin's projections of the states", "program": "our DFT code", "known_error": "In our tests on 61 crystals, our DFT code and VASP agreed within 0.05 eV on a centre and 1 point on a share nine times in ten, but another choice of orbitals often changes a share by 10 to 60% of itself, and typically moves a centre by 0.1 eV, or by 0.3 for an early metal's d and 0.7 for a metal's p."}, "notes": ["Our DFT code projects the states on free atoms' orbitals, made orthogonal by Löwdin's method, and our own script averages over energy, so counts and shares are approximate.", "A shell's centre is the mean energy of the middle 80% of its filled states, over all its element's atoms, and its marks are the means around their 10% and 90% points. Its count includes its share of the bonds, so a formally empty shell has one too.", "Energies are from the Fermi level, and states are counted down to −12 eV, or −17 for Ta 5d and Si 3p. A shell may have gaps between its marks, so its centre is a mean and needn't be a level. Weight in a distant band can pull a mark far out, and the centre too.", "Densities of states are of both spins, and are converged to about 5%, except beside narrow peaks and in dips. Those at the Fermi level are averaged over about 0.1 eV, so beside a steep edge they take in its tail.", "The rest of the states lies in shells that aren't named, such as most elements' outer s, or in no orbital, as between the atoms. Most metals' empty p shells aren't projected on, so their neighbours' counts and shares take in part of that weight.", "These states are calculated without spin–orbit coupling, which would split Ta 5d."], "values": {"filled_shells": {"Ta 5d": {"electrons_per_atom": 4.2, "centre_eV": -3.08, "lower_mark_eV": -7.5, "upper_mark_eV": -0.6}, "Si 3p": {"electrons_per_atom": 2.8, "centre_eV": -4.67, "lower_mark_eV": -8.6, "upper_mark_eV": -2.8}, "H 1s": {"electrons_per_atom": 1.1, "centre_eV": -7.71, "lower_mark_eV": -9.0, "upper_mark_eV": -4.0}}, "states_at_the_fermi_level_per_eV_per_atom": 0.4, "mean_states_per_eV_per_atom_in_ranges_from_the_fermi_level": {"−1.5 to 0 eV": 0.39, "−0.3 to 0 eV": 0.42, "0 to 0.3 eV": 0.35, "0 to 1.5 eV": 0.4}, "shares_at_the_fermi_level_percent": {"Ta 5d": 88, "Si 3p": 4, "H 1s": 1, "the rest": 7}, "states_at_the_fermi_level_per_eV_per_atom_of_its_element": {"Ta 5d": 0.71, "Si 3p": 0.067, "H 1s": 0.009}}, "structure": {"cell": {"a": 6.185, "c": 5.196}, "sites": [["Ta", "8h", 0.1672, 0.6672, 0], ["Si", "4a", 0, 0, 0.25], ["H", "4b", 0, 0.5, 0.25]], "relaxed_in": "r²SCAN", "starting_structure": "a guess, made by putting other elements into another crystal's structure, and relaxing or resizing it with learned potentials"}, "ground_state": {"method": "r²SCAN", "program": "our DFT code", "energy_above_hull_meV_per_atom": 0, "magnetic_order": "none"}, "notes_on_the_results": {"notes": ["Within 1.5 eV of the Fermi level the density of states, per eV and atom and averaged over about 0.1 eV, is highest (0.50) at +0.85 eV. Within 1.5 eV of the Fermi level it is lowest (0.31) at −0.50 eV."]}, "run_times": {"this_property": ["Our DFT code, r²SCAN single point with density of states (8 atoms, 9×9×9 k-mesh, 17×17×17 k-mesh for the density of states): 12 s on 16 vCPUs (Intel Xeon)."]}}